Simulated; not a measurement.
{"formula": "FrV5Te8", "space_group": "C2/m", "property": "orbital make-up of the electronic states", "method": {"name": "r²SCAN+rVV10, with Löwdin's projections of the states", "program": "our DFT code", "known_error": "In our tests on 61 crystals, our DFT code and VASP agreed within 0.05 eV on a centre and 1 point on a share nine times in ten, but another choice of orbitals often changes a share by 10 to 60% of itself, and typically moves a centre by 0.1 eV, or by 0.3 for an early metal's d and 0.7 for a metal's p."}, "notes": ["Our DFT code projects the states on free atoms' orbitals, made orthogonal by Löwdin's method, and our own script averages over energy, so counts and shares are approximate.", "A shell's centre is the mean energy of the middle 80% of its filled states, over all its element's atoms, and its marks are the means around their 10% and 90% points. Its count includes its share of the bonds, so a formally empty shell has one too.", "Energies are from the Fermi level, and states are counted down to −17 eV. A shell may have gaps between its marks, so its centre is a mean and needn't be a level. Weight in a distant band can pull a mark far out, and the centre too.", "Densities of states are of both spins, and are converged to about 5%, except beside narrow peaks and in dips. Those at the Fermi level are averaged over about 0.1 eV, so beside a steep edge they take in its tail.", "The empty d shell of Fr isn't projected on, though those of Ca, Sr and Ba are. So the other atoms' figures take in part of that weight, and can read up to about a fifth higher than they would beside one of those three.", "The rest of the states lies in shells that aren't named, such as most elements' outer s, or in no orbital, as between the atoms. Most metals' empty p shells aren't projected on, so their neighbours' counts and shares take in part of that weight.", "These states are calculated without spin–orbit coupling, which would split Te 5p.", "The remaining notes are on the crystal's structure and ground state.", "Nearly all the compounds of Fr from which the hull is built are copies of like elements' compounds, so a missing competing phase is likelier than usual.", "r²SCAN+rVV10 can give a metal moments that are too large, or that the real one lacks, and can choose the wrong order.", "r²SCAN's large moments on V made several metals' volumes over 5% too large in our tests."], "structure": {"cell": {"a": 20.18, "b": 3.956, "c": 9.843, "beta": 103.7}, "sites": [["Fr", "2a", 0, 0, 0], ["V", "2d", 0, 0.5, 0.5], ["V", "4i", 0.1537, 0, 0.5016], ["V", "4i", 0.2048, 0, 0.8307], ["Te", "4i", 0.0697, 0, 0.6733], ["Te", "4i", 0.2588, 0, 0.3466], ["Te", "4i", 0.3319, 0, 0.0065], ["Te", "4i", 0.4092, 0, 0.6691]], "relaxed_in": "r²SCAN+rVV10", "starting_structure": "a guess, made by putting other elements into another crystal's structure, with its cell estimated from like compounds, by learned potentials and a fit to DFT's volumes"}, "values": {"filled_shells": {"V 3d": {"electrons_per_atom": 3.8, "centre_eV": -1.66, "lower_mark_eV": -3.9, "upper_mark_eV": -0.5}, "Te 5s": {"electrons_per_atom": 1.8, "centre_eV": -11.28, "lower_mark_eV": -12.1, "upper_mark_eV": -9.1}, "Te 5p": {"electrons_per_atom": 4.5, "centre_eV": -2.89, "lower_mark_eV": -4.8, "upper_mark_eV": -1.2}}, "states_at_the_fermi_level_per_eV_per_atom": 0.43, "mean_states_per_eV_per_atom_in_ranges_from_the_fermi_level": {"−1.5 to 0 eV": 0.71, "−0.3 to 0 eV": 0.3, "0 to 0.3 eV": 0.67, "0 to 1.5 eV": 0.45}, "shares_at_the_fermi_level_percent": {"V 3d": 75, "Te 5p": 21, "Te 5s": 1, "the rest": 3}, "states_at_the_fermi_level_per_eV_per_atom_of_its_element": {"V 3d": 0.89, "Te 5s": 0.006, "Te 5p": 0.16}}, "ground_state": {"method": "r²SCAN+rVV10", "program": "our DFT code", "energy_above_hull_meV_per_atom": 0, "magnetic_order": "ferromagnetic"}, "notes_on_the_results": {"notes": ["Within 1.5 eV of the Fermi level the density of states, per eV and atom and averaged over about 0.1 eV, is highest (1.10) at −0.85 eV. Within 1.5 eV of the Fermi level it is lowest (0.24) at +0.85 eV.", "The remaining notes are on the crystal's structure and ground state.", "Spin–orbit coupling takes the ground state's density of states at the Fermi level from 0.43 to 0.34 per eV per atom."]}, "run_times": {"this_property": ["Our DFT code, r²SCAN+rVV10 single point with density of states (14 atoms, 324 k-points, 2,023-point k-mesh for the density of states, spin-polarised): 7.2 min on 16 vCPUs (Intel Xeon)."]}}